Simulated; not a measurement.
{"material": "Immm RbO(011) on Pnma K₂SO₄(100)", "family": "junctions of semiconductors and insulators", "design": {"substrate": "K2SO4", "film": "RbO", "fit": 1}, "method": "One abrupt interface between two stoichiometric slabs in vacuum, at 0 K, with the film strained to the substrate. Indices are on the axes of each space group's standard setting. Each crystal was relaxed beforehand in r²SCAN+rVV10 in VASP. The learned potential PET-MAD ranked its faces and endings, and with D3 chose the arrangement, and but for magnetic metals and some other magnets set the film's thinning and inner displacements and each slab's far face, which DFT holds as they are. r²SCAN+rVV10 in our DFT code (PAW, 480 eV, dipole correction) relaxed up to 6 Å on each side of the interface, and the same atoms of each slab alone, for up to three pairs of endings. The values are those of the pair with the highest work of separation less the cost of its two cuts, which is the potential's less what the bare slabs gain in DFT. Band edges are those of the unstrained bulk crystals in HSE06, plus any spin–orbit shift from r²SCAN in VASP, lined up by the atoms' potentials in each slab's middle, and followed to the interface along any field there.", "check_against_measurements": {"summary": "The valence offsets were compared with published measurements on 103 pairs, whatever face was measured, and the conduction offsets on 40, many of them derived from measured gaps. They were 0.91 and 0.93 eV off (root mean square). Half of the valence offsets were within 0.38 eV, but 19 missed by over 1 eV, and the worst by 3.9 eV. Sorted afterwards, those with a face that is said to be made neutral by a partly filled plane, or with a warning of a field, did no better than predicting no change, and those with a gap of over 6 eV were about 1.2 eV off. The work and the dipole are unchecked. About a fifth of the library was added after this comparison: most of its magnets, ordered alloys and semimetals, every crystal of over 24 atoms, and those with Pr, Nd or a noble gas.", "properties": {"valence offset": {"bar": "missed, with a mean error in a change of 0.92 eV, against a bar of 0.35 and 1.76 for predicting no change", "least_change_taken_as_resolved": "0.95 eV"}, "conduction offset": {"bar": "missed, with a mean error in a change of 0.70 eV, against a bar of 0.35 and 1.42 for predicting no change", "least_change_taken_as_resolved": "0.95 eV"}}}, "known_limit": "Our DFT code often warns that a k-mesh, which is shifted off Γ, lacks the crystal's symmetry. For 107 bulk crystals with that warning, the HSE06 gaps were within 0.1 eV of VASP's. Its effect on the slabs is untested.", "warnings": ["Only those faces of K₂SO₄ that have small cells were tried, so it may have one of lower energy.", "Nothing tests how far the two crystals would react in time, or whether this interface could be grown. Other faces, endings or oxygen contents can give very different values."], "caution": "Some of these results are doubtful; see the notes after them.", "substrate": {"formula": "K2SO4", "space_group": "Pnma", "lattice_lengths_A": [7.375, 5.676, 9.922], "face": "(100)", "cells_in_the_ending": 1, "outer_planes_before_relaxing": "K, O at 0.3 Å, KO₃ at 1.5 Å, S₂ at 1.9 Å (the cut goes through a plane of K₂O, and leaves it partly filled, with K)", "on_the_relaxed_bare_face": "each element's outermost atom lies at a depth of 0.0 Å for K, 0.4 Å for O and 1.7 Å for S", "hse06_gap_eV": 7.58, "r2scan_rvv10_gap_without_spin_orbit_coupling_eV": 6.41, "spin_orbit_coupling_included": false, "bare_ionisation_energy_eV": 6.3, "bare_electron_affinity_eV": -1.28}, "film": {"formula": "RbO", "space_group": "Immm", "lattice_lengths_A": [4.14, 5.951, 7.025], "face": "(011)", "cells_in_the_ending": 1, "outer_planes_before_relaxing": "Rb, O at 0.5 Å, O at 1.7 Å, Rb at 2.2 Å", "on_the_relaxed_bare_face": "each element's outermost atom lies at a depth of 0.0 Å for Rb and 0.6 Å for O", "note": "The lattice lengths are the unstrained crystal's, and the bare levels the strained film's.", "hse06_gap_eV": 3.5, "r2scan_rvv10_gap_without_spin_orbit_coupling_eV": 2.21, "spin_orbit_coupling_included": true, "bare_ionisation_energy_eV": 2.59, "bare_electron_affinity_eV": -0.91}, "fit": "6 cells of RbO(011) on 2 of K₂SO₄(100), with [11-1] along [001], in 112.6 Å² and 236 atoms; the film is strained by +0.2% and −1.7% in the plane and +0.9% along its normal", "values": {"valence_offset_eV": 3.82, "conduction_offset_eV": -0.27, "work_of_separation_J_per_m2": 0.27, "shortest_distance_across_A": 2.45, "interface_dipole_eV": 0.11, "alignment": "straddling (type I), with the lower conduction edge in RbO and the higher valence edge in RbO"}, "standard_errors": {"valence_offset_eV": 0.18, "conduction_offset_eV": 0.18, "interface_dipole_eV": 0.32, "shortest_distance_across_A": 0.04}, "definitions": {"valence_offset_eV": "The film's valence edge less the substrate's.", "conduction_offset_eV": "The film's conduction edge less the substrate's.", "work_of_separation_J_per_m2": "The energy to part the interface into two relaxed slabs, with the film still strained.", "shortest_distance_across_A": "The shortest distance between an atom of the substrate and one of the film.", "interface_dipole_eV": "How far joining raises the film's levels against the substrate's, from where a common vacuum level puts them.", "standard_errors": "Rough allowances for tied endings, a field in a slab, charge in r²SCAN's bands or a semimetal's gap on the k-mesh. They aren't statistical, and leave out the method's own error."}, "search": ["the learned potential PET-MAD, with D3's dispersion, relaxed 32 placings of 2 pairs of endings, and has a work of separation of 0.41 J/m² for this one", "K₂SO₄ ends, before relaxing and in one cell of its face, in K, O at 0.3 Å, KO₃ at 1.5 Å, S₂ at 1.9 Å (the cut goes through a plane of K₂O, and leaves it partly filled, with K)", "RbO ends, before relaxing and in one cell of its face, in Rb, O at 0.5 Å, O at 1.7 Å, Rb at 2.2 Å"], "other_endings": ["in the same DFT with K₂SO₄ ending in KO, KO₃ at 1.3 Å, S₂ at 1.8 Å, KO₃ at 2.2 Å (the cut goes through a plane of K₂O, and leaves it partly filled, with KO), which ranks 0.03 J/m² behind: valence offset +3.46 eV, conduction offset −0.62 eV, dipole −0.53 eV and work of separation 0.27 J/m², with a bare ionisation energy of 6.59 eV for K₂SO₄ and O–K nearest across (its joined cell's furthest atom, of O, moved 0.89 Å)", "another pair of endings ties with the first, in this ranking or in the potential's alone, so its values could have come first"], "bonding": "shortest distance across 2.45 Å (O–K, the film's atom first); contacts within 1.17 times their covalent radii and 0.7 Å of both atoms' shortest: O–K 1.8 per nm² at 2.45–2.47 Å, Rb–O 4.4 per nm² at 2.94–3.24 Å, Rb–K 2.7 per nm² at 3.16–3.49 Å, Rb–S 1.8 per nm² at 3.59–3.77 Å", "structure": {"cell_A": [[0.0, 9.922, 0.0], [-11.352, 0.0, 0.0], [0.0, 0.0, 50.4]], "symbols": "K O K O O O S S O O O K O K K O K O O O S S O O O K O K K O K O O O S S O O O K O K K O K O O O S S O O O K O K K O K O O O S S O O O K O K K O K O O O S S O O O K O K K O K O O O S S O O O K O K K O K O O O S S O O O K O K K O K O O O S S O O O K O K K O K O O O S S O O O K O K Rb O O Rb Rb O O Rb Rb O O Rb Rb O O Rb Rb O O Rb Rb O O Rb Rb O O Rb Rb O O Rb Rb O O Rb Rb O O Rb Rb O O Rb Rb O O Rb Rb O O Rb Rb O O Rb Rb O O Rb Rb O O Rb Rb O O Rb Rb O O Rb Rb O O Rb Rb O O Rb Rb O O Rb Rb O O Rb Rb O O Rb Rb O O Rb", "substrate_atoms": 140, "positions_from_the_learned_potential_A": [[-1.43, 3.04, 6.9], [-1.41, 5.69, 7.25], [-1.42, 8.81, 8.27], [-5.48, 1.55, 8.25], [-3.05, 1.56, 8.26], [-4.26, 9.38, 8.36], [-1.42, 5.69, 8.73], [-4.27, 0.87, 8.78], [-1.42, 4.27, 9.22], [-0.22, 6.37, 9.27], [-2.63, 6.36, 9.26], [-4.26, 4.14, 9.56], [-4.27, 0.97, 10.26], [-1.42, 1.96, 10.54], [-4.26, 7.96, 10.67], [-1.42, 9.09, 10.92], [-1.42, 5.86, 11.92], [-5.47, 3.48, 12.13], [-3.05, 3.47, 12.13], [-4.25, 5.57, 12.15], [-1.42, 9.13, 12.4], [-4.26, 4.17, 12.65], [-1.42, 0.61, 12.89], [-0.21, 8.44, 12.92], [-2.63, 8.44, 12.92], [-4.26, 0.9, 13.12], [-4.26, 4.13, 14.12], [-1.42, 2.96, 14.28], [-4.26, 6.96, 14.46], [-1.42, 5.79, 14.61], [-1.42, 9.03, 15.62], [-5.47, 1.48, 15.82], [-3.05, 1.48, 15.82], [-4.26, 9.32, 15.85], [-1.42, 5.76, 16.09], [-4.26, 0.79, 16.34], [-1.42, 4.35, 16.58], [-0.21, 6.44, 16.61], [-2.63, 6.44, 16.61], [-4.26, 4.07, 16.8], [-4.26, 0.83, 17.81], [-1.42, 2.0, 17.97], [-4.26, 7.92, 18.15], [-1.42, 9.09, 18.3], [-1.42, 5.86, 19.31], [-5.47, 3.48, 19.51], [-3.05, 3.48, 19.51], [-4.26, 5.57, 19.53], [-1.43, 9.11, 19.77], [-4.25, 4.17, 20.02], [-1.43, 0.59, 20.28], [-0.23, 8.41, 20.31], [-2.65, 8.43, 20.29], [-4.28, 0.89, 20.43], [-4.28, 4.14, 21.5], [-1.44, 3.01, 21.74], [-4.28, 6.93, 21.9], [-1.54, 5.86, 22.27], [-1.52, 9.15, 22.79], [-5.57, 1.52, 23.18], [-3.15, 1.46, 23.1], [-4.39, 9.32, 23.21], [-1.2, 5.75, 23.71], [-4.36, 0.81, 23.67], [-1.73, 4.49, 24.28], [-11.09, 5.78, 23.88], [-1.76, 6.92, 24.45], [-4.27, 3.83, 24.15], [-4.31, 0.87, 25.15], [-3.8, 8.13, 25.44], [-7.1, 3.04, 6.9], [-7.08, 5.69, 7.25], [-7.1, 8.81, 8.27], [-11.16, 1.55, 8.25], [-8.73, 1.56, 8.26], [-9.94, 9.38, 8.36], [-7.09, 5.69, 8.73], [-9.94, 0.87, 8.78], [-7.1, 4.27, 9.22], [-5.89, 6.37, 9.27], [-8.3, 6.36, 9.26], [-9.93, 4.14, 9.56], [-9.95, 0.97, 10.26], [-7.1, 1.96, 10.54], [-9.93, 7.96, 10.67], [-7.1, 9.09, 10.92], [-7.1, 5.86, 11.92], [-11.15, 3.48, 12.13], [-8.73, 3.47, 12.13], [-9.93, 5.57, 12.15], [-7.1, 9.13, 12.4], [-9.93, 4.17, 12.65], [-7.1, 0.61, 12.89], [-5.89, 8.44, 12.92], [-8.3, 8.44, 12.92], [-9.93, 0.9, 13.12], [-9.93, 4.13, 14.12], [-7.1, 2.96, 14.28], [-9.93, 6.96, 14.46], [-7.1, 5.79, 14.61], [-7.1, 9.03, 15.62], [-11.14, 1.48, 15.82], [-8.73, 1.48, 15.82], [-9.93, 9.32, 15.85], [-7.1, 5.76, 16.09], [-9.93, 0.79, 16.34], [-7.1, 4.35, 16.58], [-5.89, 6.44, 16.61], [-8.3, 6.44, 16.61], [-9.93, 4.07, 16.8], [-9.93, 0.83, 17.81], [-7.1, 2.0, 17.97], [-9.93, 7.92, 18.15], [-7.1, 9.09, 18.3], [-7.1, 5.86, 19.31], [-11.14, 3.48, 19.51], [-8.73, 3.48, 19.51], [-9.93, 5.57, 19.53], [-7.09, 9.12, 19.78], [-9.94, 4.16, 20.01], [-7.15, 0.59, 20.31], [-5.89, 8.43, 20.31], [-8.3, 8.41, 20.29], [-9.97, 0.83, 20.44], [-9.9, 4.12, 21.49], [-7.05, 3.18, 21.74], [-9.84, 6.89, 21.8], [-7.03, 6.27, 22.62], [-7.22, 9.18, 22.96], [-10.97, 1.38, 23.01], [-9.04, 1.01, 24.45], [-9.98, 9.1, 23.17], [-6.91, 6.0, 24.08], [-10.3, 0.43, 23.93], [-7.31, 4.59, 24.35], [-5.47, 6.19, 24.48], [-7.75, 6.95, 24.84], [-9.8, 3.56, 24.01], [-11.22, 0.09, 25.05], [-10.28, 7.48, 25.5], [-9.59, 9.64, 43.5], [-8.42, 2.24, 42.91], [-0.45, 9.77, 41.78], [-10.62, 2.35, 41.21], [-0.44, 9.83, 38.89], [-10.62, 2.4, 38.34], [-10.23, 8.27, 37.18], [-9.05, 0.84, 36.63], [-10.21, 8.32, 34.31], [-9.04, 0.9, 33.76], [-8.65, 1.8, 32.61], [-11.26, 0.99, 32.01], [-8.62, 1.89, 29.83], [-11.33, 1.15, 29.15], [-10.83, 2.21, 28.2], [-9.59, 9.88, 27.41], [-2.02, 1.37, 43.5], [-0.85, 3.89, 42.91], [-4.23, 1.5, 41.78], [-3.05, 4.01, 41.21], [-4.23, 1.56, 38.89], [-3.05, 4.06, 38.34], [-2.66, 9.92, 37.18], [-1.48, 2.49, 36.63], [-2.64, 0.06, 34.31], [-1.47, 2.55, 33.76], [-1.08, 3.45, 32.61], [-3.71, 2.64, 32.01], [-1.21, 3.57, 29.71], [-3.73, 2.6, 28.98], [-3.34, 3.6, 27.94], [-1.92, 1.41, 26.98], [-9.59, 4.68, 43.5], [-8.42, 7.2, 42.91], [-0.45, 4.81, 41.78], [-10.62, 7.31, 41.21], [-0.44, 4.87, 38.89], [-10.62, 7.36, 38.34], [-10.23, 3.31, 37.18], [-9.05, 5.8, 36.63], [-10.21, 3.36, 34.31], [-9.04, 5.86, 33.76], [-8.65, 6.76, 32.61], [-11.26, 5.98, 32.01], [-8.72, 6.87, 29.74], [-11.26, 6.07, 29.07], [-10.83, 6.92, 27.91], [-9.61, 4.47, 27.43], [-5.81, 3.03, 43.5], [-4.64, 5.55, 42.91], [-8.01, 3.16, 41.78], [-6.84, 5.66, 41.21], [-8.01, 3.22, 38.89], [-6.83, 5.71, 38.34], [-6.45, 1.65, 37.18], [-5.27, 4.14, 36.63], [-6.43, 1.71, 34.31], [-5.25, 4.2, 33.76], [-4.86, 5.11, 32.61], [-7.46, 4.32, 32.06], [-4.87, 5.06, 29.65], [-7.54, 4.3, 29.25], [-7.13, 5.28, 28.18], [-6.0, 2.79, 27.23], [-2.02, 6.34, 43.5], [-0.85, 8.85, 42.91], [-4.23, 6.46, 41.78], [-3.05, 8.97, 41.21], [-4.23, 6.52, 38.89], [-3.05, 9.02, 38.34], [-2.66, 4.96, 37.18], [-1.48, 7.45, 36.63], [-2.64, 5.02, 34.31], [-1.47, 7.51, 33.76], [-1.08, 8.42, 32.61], [-3.69, 7.6, 31.99], [-1.14, 8.53, 29.47], [-3.69, 7.52, 29.16], [-3.43, 8.27, 27.9], [-2.05, 5.9, 27.27], [-5.81, 7.99, 43.5], [-4.64, 0.58, 42.91], [-8.01, 8.12, 41.78], [-6.84, 0.7, 41.21], [-8.01, 8.18, 38.89], [-6.83, 0.75, 38.34], [-6.45, 6.61, 37.18], [-5.27, 9.1, 36.63], [-6.43, 6.67, 34.31], [-5.25, 9.16, 33.76], [-4.86, 0.15, 32.61], [-7.44, 9.27, 32.04], [-4.76, 0.13, 29.55], [-7.51, 9.34, 29.25], [-7.05, 0.35, 28.17], [-6.27, 7.69, 27.4]], "relaxed_positions_A": [[-1.43, 3.04, 6.9], [-1.41, 5.69, 7.25], [-1.42, 8.81, 8.27], [-5.48, 1.55, 8.25], [-3.05, 1.56, 8.26], [-4.26, 9.38, 8.36], [-1.42, 5.69, 8.73], [-4.27, 0.87, 8.78], [-1.42, 4.27, 9.22], [-0.22, 6.37, 9.27], [-2.63, 6.36, 9.26], [-4.26, 4.14, 9.56], [-4.27, 0.97, 10.26], [-1.42, 1.96, 10.54], [-4.26, 7.96, 10.67], [-1.42, 9.09, 10.92], [-1.42, 5.86, 11.92], [-5.47, 3.48, 12.13], [-3.05, 3.47, 12.13], [-4.25, 5.57, 12.15], [-1.42, 9.13, 12.4], [-4.26, 4.17, 12.65], [-1.42, 0.61, 12.89], [-0.21, 8.44, 12.92], [-2.63, 8.44, 12.92], [-4.26, 0.9, 13.12], [-4.26, 4.13, 14.12], [-1.42, 2.96, 14.28], [-4.26, 6.96, 14.46], [-1.42, 5.79, 14.61], [-1.42, 9.03, 15.62], [-5.47, 1.48, 15.82], [-3.05, 1.48, 15.82], [-4.26, 9.32, 15.85], [-1.42, 5.76, 16.09], [-4.26, 0.79, 16.34], [-1.42, 4.35, 16.58], [-0.21, 6.44, 16.61], [-2.63, 6.44, 16.61], [-4.26, 4.07, 16.8], [-4.26, 0.83, 17.81], [-1.42, 2.0, 17.97], [-4.26, 7.92, 18.15], [-1.42, 9.09, 18.3], [-1.42, 5.86, 19.31], [-5.47, 3.48, 19.51], [-3.05, 3.48, 19.51], [-4.26, 5.57, 19.53], [-1.42, 9.12, 19.77], [-4.25, 4.17, 20.03], [-1.42, 0.6, 20.27], [-0.22, 8.42, 20.29], [-2.64, 8.44, 20.28], [-4.28, 0.9, 20.46], [-4.27, 4.14, 21.51], [-1.44, 3.06, 21.82], [-4.25, 6.92, 21.91], [-1.47, 6.0, 22.17], [-1.52, 9.21, 22.82], [-5.59, 1.48, 23.11], [-3.17, 1.5, 23.03], [-4.36, 9.33, 23.15], [-1.28, 5.8, 23.63], [-4.35, 0.83, 23.61], [-2.01, 4.61, 24.09], [-11.18, 5.63, 23.92], [-1.76, 7.01, 24.35], [-4.41, 3.81, 24.46], [-4.3, 0.89, 25.08], [-3.82, 8.17, 25.44], [-7.1, 3.04, 6.9], [-7.08, 5.69, 7.25], [-7.1, 8.81, 8.27], [-11.16, 1.55, 8.25], [-8.73, 1.56, 8.26], [-9.94, 9.38, 8.36], [-7.09, 5.69, 8.73], [-9.94, 0.87, 8.78], [-7.1, 4.27, 9.22], [-5.89, 6.37, 9.27], [-8.3, 6.36, 9.26], [-9.93, 4.14, 9.56], [-9.95, 0.97, 10.26], [-7.1, 1.96, 10.54], [-9.93, 7.96, 10.67], [-7.1, 9.09, 10.92], [-7.1, 5.86, 11.92], [-11.15, 3.48, 12.13], [-8.73, 3.47, 12.13], [-9.93, 5.57, 12.15], [-7.1, 9.13, 12.4], [-9.93, 4.17, 12.65], [-7.1, 0.61, 12.89], [-5.89, 8.44, 12.92], [-8.3, 8.44, 12.92], [-9.93, 0.9, 13.12], [-9.93, 4.13, 14.12], [-7.1, 2.96, 14.28], [-9.93, 6.96, 14.46], [-7.1, 5.79, 14.61], [-7.1, 9.03, 15.62], [-11.14, 1.48, 15.82], [-8.73, 1.48, 15.82], [-9.93, 9.32, 15.85], [-7.1, 5.76, 16.09], [-9.93, 0.79, 16.34], [-7.1, 4.35, 16.58], [-5.89, 6.44, 16.61], [-8.3, 6.44, 16.61], [-9.93, 4.07, 16.8], [-9.93, 0.83, 17.81], [-7.1, 2.0, 17.97], [-9.93, 7.92, 18.15], [-7.1, 9.09, 18.3], [-7.1, 5.86, 19.31], [-11.14, 3.48, 19.51], [-8.73, 3.48, 19.51], [-9.93, 5.57, 19.53], [-7.1, 9.12, 19.78], [-9.93, 4.16, 20.02], [-7.15, 0.6, 20.29], [-5.88, 8.45, 20.3], [-8.3, 8.4, 20.28], [-9.97, 0.84, 20.5], [-9.91, 4.12, 21.5], [-7.01, 3.15, 21.71], [-9.85, 6.88, 21.9], [-6.99, 6.06, 22.31], [-7.2, 9.13, 23.05], [-10.89, 1.5, 23.03], [-9.03, 1.0, 24.51], [-9.95, 9.2, 23.08], [-6.95, 5.91, 23.79], [-10.28, 0.48, 23.91], [-7.07, 4.46, 24.13], [-5.64, 6.43, 24.29], [-8.06, 6.68, 24.39], [-9.61, 3.62, 24.08], [-11.24, 0.08, 24.96], [-10.41, 7.46, 25.51], [-9.64, 9.6, 43.44], [-8.46, 2.2, 42.86], [-0.49, 9.73, 41.73], [-10.67, 2.31, 41.16], [-0.48, 9.79, 38.84], [-10.66, 2.36, 38.28], [-10.27, 8.22, 37.13], [-9.1, 0.79, 36.58], [-10.26, 8.28, 34.26], [-9.08, 0.85, 33.7], [-8.69, 1.76, 32.55], [-11.31, 0.94, 31.99], [-8.65, 1.86, 29.84], [-11.37, 1.1, 29.1], [-10.86, 2.18, 28.19], [-9.61, 9.85, 27.4], [-2.07, 1.33, 43.44], [-0.9, 3.85, 42.86], [-4.27, 1.46, 41.73], [-3.1, 3.96, 41.16], [-4.27, 1.52, 38.84], [-3.09, 4.01, 38.28], [-2.71, 9.88, 37.13], [-1.53, 2.45, 36.58], [-2.69, 0.01, 34.26], [-1.51, 2.51, 33.7], [-1.12, 3.41, 32.55], [-3.75, 2.59, 32.0], [-1.25, 3.52, 29.71], [-3.77, 2.57, 28.89], [-3.38, 3.59, 27.86], [-2.0, 1.33, 27.09], [-9.64, 4.64, 43.44], [-8.46, 7.16, 42.86], [-0.49, 4.77, 41.73], [-10.67, 7.27, 41.16], [-0.48, 4.83, 38.84], [-10.66, 7.32, 38.28], [-10.27, 3.26, 37.13], [-9.1, 5.75, 36.58], [-10.26, 3.32, 34.26], [-9.08, 5.81, 33.7], [-8.69, 6.72, 32.55], [-11.31, 5.93, 31.98], [-8.73, 6.83, 29.73], [-11.29, 6.04, 29.03], [-10.88, 6.88, 27.86], [-9.66, 4.42, 27.48], [-5.85, 2.98, 43.44], [-4.68, 5.5, 42.86], [-8.06, 3.11, 41.73], [-6.88, 5.62, 41.16], [-8.05, 3.17, 38.84], [-6.88, 5.67, 38.28], [-6.49, 1.61, 37.13], [-5.31, 4.1, 36.58], [-6.47, 1.67, 34.26], [-5.3, 4.16, 33.7], [-4.91, 5.06, 32.55], [-7.51, 4.28, 32.03], [-4.9, 5.03, 29.66], [-7.55, 4.26, 29.17], [-7.13, 5.24, 28.12], [-6.05, 2.69, 27.32], [-2.07, 6.29, 43.44], [-0.9, 8.81, 42.86], [-4.27, 6.42, 41.73], [-3.1, 8.92, 41.16], [-4.27, 6.48, 38.84], [-3.09, 8.97, 38.28], [-2.71, 4.92, 37.13], [-1.53, 7.41, 36.58], [-2.69, 4.97, 34.26], [-1.51, 7.47, 33.7], [-1.12, 8.37, 32.55], [-3.74, 7.56, 31.97], [-1.16, 8.49, 29.52], [-3.74, 7.49, 29.06], [-3.42, 8.33, 27.86], [-2.1, 5.9, 27.31], [-5.85, 7.95, 43.44], [-4.68, 0.54, 42.86], [-8.06, 8.07, 41.73], [-6.88, 0.66, 41.16], [-8.05, 8.13, 38.84], [-6.88, 0.71, 38.28], [-6.49, 6.57, 37.13], [-5.31, 9.06, 36.58], [-6.47, 6.63, 34.26], [-5.3, 9.12, 33.7], [-4.91, 0.1, 32.55], [-7.5, 9.22, 32.01], [-4.78, 0.12, 29.6], [-7.54, 9.27, 29.18], [-7.05, 0.32, 28.14], [-6.2, 7.65, 27.47]], "largest_force_eV_per_A": 0.064}, "notes_on_the_results": {"warnings": ["K₂SO₄'s bare levels, and so the dipole, are those of its partly filled plane, and may be far from a real surface's. So may the line-up, where the crystals hardly bond.", "The joined cell has rearranged, moving an atom of O in K₂SO₄ by 1.5 Å, and another search could end elsewhere."]}, "run_times": ["structure search with the learned potential PET-MAD and D3 (236 atoms): 836 s on 16 vCPUs (Intel Xeon).", "r²SCAN+rVV10 potentials and edges of a bulk crystal in our DFT code, 2 runs (4 to 28 atoms): 5 to 11 s each on 16 vCPUs (AMD EPYC).", "HSE06 band edges of a bulk crystal in our DFT code (28 atoms): 6 s on 60 vCPUs (AMD EPYC).", "HSE06 band edges of a bulk crystal in our DFT code (4 atoms): 6 s on 16 vCPUs (AMD EPYC).", "r²SCAN+rVV10 relaxation of a slab in our DFT code, 2 runs (236 atoms): 3,586 to 4,172 s each on 16 vCPUs (Intel Xeon).", "r²SCAN+rVV10 relaxation of a slab in our DFT code, 4 runs (96 to 236 atoms): 127 to 1,365 s each on 16 vCPUs (Intel Xeon).", "r²SCAN+rVV10 single point of a slab in our DFT code, 5 runs (96 to 236 atoms): 57 to 294 s each on 16 vCPUs (Intel Xeon)."]}